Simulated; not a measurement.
{"title": "Diffusion of C through Cu, as an interstitial", "series": ["C in elemental metals, between the sites", "Light impurities in Cu, between the sites"], "method": "Plane-wave PAW DFT in VASP 6.6.1, in a neutral periodic cell of the ideal crystal, of fixed size, with no spin–orbit coupling. The supercells have no spin, though PBEsol tested the guest's main structures for a moment. The learned potentials PET-MAD-S 1.6 and PET-OMat-S 1.0 proposed structures and shaped the optimiser's steps, and give none of the values. r²SCAN relaxed them with quicker settings: a coarse 2×2×2 k-mesh, a smearing of 0.2 eV, a cutoff of 400 eV, and softer PAW datasets, some with fewer semicore shells. Those also gave the guest's force constants, by central differences with the host held still. Its final energies are single points at 500 eV, with the recommended or harder datasets, on a 6×6×6 mesh in the coarse mesh's density (Harris's energy), extrapolated from a smearing of 0.1 eV to none. For those each structure was given any symmetry that it had within 0.1 Å, and stretched to those datasets' lattice, which was relaxed at 800 eV. r²SCAN+rVV10, PBEsol and RPBE gave single points at those structures on the coarse mesh, stretched to each one's own lattice (for r²SCAN+rVV10 only to first order, by the pressure), and take r²SCAN's correction for the mesh and its force constants. Each relaxed its own gases and elements.", "search": "Between them the potentials found 3 forms and tried 16 paths. r²SCAN's runs on those that could matter numbered 2 for single points, 1 for relaxations and 1 for searches for saddles. Each new saddle that converged was followed down to its ends. Twenty random cases were searched again, harder and from another seed but with the same potentials. They gave no path that was over 0.02 eV (1%) lower. The guest may push out a host atom that stays near, but the crystal has no other defect. In a real film, grain boundaries are often much faster than the lattice.", "definitions": "A migration barrier is the highest saddle of the lowest path found on which the guest can travel without end in those directions, over its lowest form. Directions are on the conventional cell's three axes. The diffusivity is a lone interstitial's, from harmonic transition-state theory for each hop found, summed over the crystal's network of them. It counts only the guest's own vibrations, and leaves out the host's, tunnelling, recrossing, expansion, melting and changes of phase. The theory fails where a barrier is under a few kT, and an error of 0.1 eV is 0.75 decades at 400 °C. The activation energy and D₀ are those of the tangent to ln D against 1/kT. The permeability is the interstitials' steady flux times a film's thickness, with 1 bar of each named gas on one side and no guest on the other. It assumes a dilute solution, surfaces in equilibrium with the gases, and that no compound of the guest forms, so under a reactive gas it's only a coefficient, to be scaled down to the guest's real activity. A relaxation volume is the defect's swelling of the crystal at a fixed shape: the rise in the cell's pressure times its volume, over the bulk modulus for an even scaling of the perfect crystal. A free crystal's can differ much where the crystal is anisotropic or its atoms shift under pressure, and a small one even in sign. The strain energy is roughly what the even swelling would release, and hasn't been taken off.", "known_errors": "The main method was set against measurements of B, C, N or O in metals, few of which are the metals of chips: 17 activation energies were off by 11% on average (0.16 eV, at worst 0.59, and 8 too high), and their changes between hosts by 43%, with the right sign in 26 of the 27 large ones; 14 diffusivities were off by 1.3 decades on average (at worst 2.8, and 2 too high). That missed our marks for the diffusivities. Any other quantity here is unchecked. In tests, a still finer mesh moved barriers by up to 0.04 eV (3%) in eight cases, harder datasets at 600 eV by up to 0.01 eV (1%) in six, and a self-consistent density by as much in five. The fine mesh's own correction can be 0.2 eV (about 10%), so the path that the coarse one chose may not be quite the lowest. The cell's size wasn't tested. Relaxation volumes come from the coarse mesh, and were up to 12% off for five interstitials, and probably about 20% for copper's vacancy, though one doubtful test gave 50%. A hop that seemed to lie well under the highest had only one single point, which can miss its top.", "host": {"name": "Cu", "structure": "face-centred cubic", "space_group": "Fm-3m (225)", "r²SCAN lattice constants, Å": [3.574, 3.574, 3.574], "r²SCAN bulk modulus, under a uniform stretch with no relaxation, GPa": 162, "supercell": "108 sites, about 11 Å or more from their images"}, "traps": "In r²SCAN, a vacancy binds this guest by 0.16 eV. Such traps lower the effective diffusivity, but not the steady permeation by interstitials.", "values": {"migration barrier in all three dimensions, eV": {"static": {"r²SCAN": 1.16, "r²SCAN+rVV10": 1.19, "PBEsol": 1.21, "RPBE": 1.05}, "with zero-point energies": {"r²SCAN": 1.13, "r²SCAN+rVV10": 1.16, "PBEsol": 1.17, "RPBE": 1.02}}, "agreement": "r²SCAN, r²SCAN+rVV10, PBEsol and RPBE put the lowest static barrier from 1.05 to 1.21 eV, a spread of 14% of r²SCAN's value.", "diffusivity": {"log₁₀ D, with D in m²/s": {"100 °C": {"r²SCAN": -21.2, "r²SCAN+rVV10": -21.6, "PBEsol": -21.8, "RPBE": -19.7}, "400 °C": {"r²SCAN": -14.2, "r²SCAN+rVV10": -14.5, "PBEsol": -14.6, "RPBE": -13.4}, "800 °C": {"r²SCAN": -11.0, "r²SCAN+rVV10": -11.2, "PBEsol": -11.2, "RPBE": -10.5}}, "activation energy at 400 °C, eV": {"r²SCAN": 1.16, "r²SCAN+rVV10": 1.19, "PBEsol": 1.2, "RPBE": 1.05}, "log₁₀ D₀ at 400 °C, with D₀ in m²/s": {"r²SCAN": -5.6, "r²SCAN+rVV10": -5.6, "PBEsol": -5.6, "RPBE": -5.6}}, "log₁₀ of the permeability, in atoms m⁻¹ s⁻¹": {"under CH₄ and H₂": {"100 °C": {"r²SCAN": -34.9, "r²SCAN+rVV10": -34.5, "PBEsol": -35.5, "RPBE": -34.4}, "400 °C": {"r²SCAN": -6.6, "r²SCAN+rVV10": -6.4, "PBEsol": -7.0, "RPBE": -6.3}, "800 °C": {"r²SCAN": 6.7, "r²SCAN+rVV10": 6.9, "PBEsol": 6.5, "RPBE": 6.9}}}}, "the lowest form, in r²SCAN": {"form": "The guest lies 1.79 Å from the nearest site, which is one of Cu.", "guest's nearest atoms' distances, Å": {"Cu": [1.91, 1.91, 1.91, 1.91, 1.91, 1.91]}, "guest's Bader charge, e": -0.9, "guest's Bader volume, Å³": 8.1, "quanta of the guest's vibrations, meV": [73, 73, 73], "relaxation volume, Å³": 9.5, "strain energy of the fixed cell, eV": 0.04, "atoms around the guest (x y z from it, Å)": "Cu 0.00 -1.91 0.00; Cu -1.91 0.00 0.00; Cu 0.00 0.00 -1.91; Cu 0.00 0.00 1.91; Cu 1.91 0.00 0.00; Cu 0.00 1.91 0.00; Cu -1.81 -1.81 -1.81; Cu -1.81 -1.81 1.81; Cu 1.81 -1.81 -1.81; Cu 1.81 -1.81 1.81; Cu -1.81 1.81 -1.81; Cu -1.81 1.81 1.81; Cu 1.81 1.81 -1.81; Cu 1.81 1.81 1.81"}, "the highest saddle for travel in all three dimensions, in r²SCAN": {"on a hop in which": "the guest moves 2.53 Å", "form": "The guest lies 1.27 Å from the nearest site, which is one of Cu.", "guest's nearest atoms' distances, Å": {"Cu": [1.78, 1.78, 2.08, 2.08, 2.08, 2.08]}, "guest's Bader charge, e": -0.86, "guest's Bader volume, Å³": 8.6, "quanta of the guest's vibrations across the path, meV": [41, 111], "relaxation volume, Å³": 11.6, "strain energy of the fixed cell, eV": 0.05, "atoms around the guest (x y z from it, Å)": "Cu -1.26 0.00 -1.26; Cu 1.26 0.00 1.26; Cu -0.87 -1.67 0.87; Cu 0.87 -1.67 -0.87; Cu -0.87 1.67 0.87; Cu 0.87 1.67 -0.87; Cu -2.75 0.00 0.89; Cu -0.89 0.00 2.75; Cu 0.89 0.00 -2.75; Cu 2.75 0.00 -0.89; Cu -2.76 -1.85 -0.93; Cu -0.93 -1.85 -2.76; Cu 0.93 -1.85 2.76; Cu 2.76 -1.85 0.93; Cu -2.76 1.85 -0.93; Cu -0.93 1.85 -2.76; Cu 0.93 1.85 2.76; Cu 2.76 1.85 0.93"}, "path": {"about": "These hops can be repeated without end, with any steps between forms that differ by under 0.35 Å, which are taken to have no barrier and aren't listed. Energies here are r²SCAN's with the quicker settings, which can be 0.1 eV or more off, over form A, which is the lowest. A form with no energy wasn't fully relaxed in DFT, and its shape may be a learned potential's.", "forms": {"A": {"energy, eV": 0.0, "form": "The guest lies 1.79 Å from the nearest site, which is one of Cu.", "guest's nearest atoms' distances, Å": {"Cu": [1.91, 1.91, 1.91, 1.91, 1.91, 1.91]}}}, "hops": [{"from": "A", "to": "A", "in which": "the guest moves 2.53 Å", "top, eV": 1.0}]}, "run_times": ["a perfect crystal, relaxed in r²SCAN in VASP, 4 runs (1 to 2 atoms): 43 to 139 s each on 32 vCPUs (AMD EPYC).", "a perfect crystal, relaxed in PBEsol in VASP, 3 runs (1 to 2 atoms): 47 to 59 s each on 32 vCPUs (AMD EPYC).", "a perfect crystal, relaxed in RPBE in VASP, 3 runs (1 to 2 atoms): 35 to 70 s each on 32 vCPUs (AMD EPYC, Intel Xeon).", "a perfect crystal, relaxed in r²SCAN+rVV10 in VASP, 3 runs (1 to 2 atoms): 68 to 83 s each on 32 vCPUs (AMD EPYC, Intel Xeon).", "a reference gas, relaxed in r²SCAN in VASP, with its vibrations, 2 runs (2 to 5 atoms): 197 to 443 s each on 16 vCPUs (AMD EPYC).", "a reference gas, relaxed in PBEsol in VASP, with its vibrations, 2 runs (2 to 5 atoms): 195 to 223 s each on 16 vCPUs (AMD EPYC).", "a reference gas, relaxed in RPBE in VASP, with its vibrations, 2 runs (2 to 5 atoms): 90 to 269 s each on 16 vCPUs (AMD EPYC, Intel Xeon).", "a reference gas, relaxed in r²SCAN+rVV10 in VASP, with its vibrations, 2 runs (2 to 5 atoms): 550 to 2,214 s each on 16 vCPUs (AMD EPYC).", "single points in r²SCAN and r²SCAN+rVV10 in VASP, with Bader charges by critic2, and r²SCAN's levels on the fine mesh, 3 runs (108 to 109 atoms): 1,511 to 3,898 s each on 32 vCPUs (AMD EPYC).", "a PBEsol single point in VASP, on the coarse mesh, 3 runs (108 to 109 atoms): 630 to 1,004 s each on 16 vCPUs (AMD EPYC, Intel Xeon).", "a RPBE single point in VASP, on the coarse mesh, 3 runs (108 to 109 atoms): 669 to 709 s each on 16 vCPUs (AMD EPYC, Intel Xeon).", "a search for forms and paths with the learned potential PET-MAD-S 1.6, which only proposes structures (109 atoms): 583 s on 8 vCPUs (AMD EPYC).", "a search for forms and paths with the learned potential PET-OMat-S 1.0, which only proposes structures (109 atoms): 329 s on 8 vCPUs (AMD EPYC).", "the choice of the next runs, with any further paths from the learned potential PET-MAD-S 1.6, 3 runs: 1 to 2 s each on 4 vCPUs (AMD EPYC, Intel Xeon).", "a r²SCAN single point in VASP, to screen a proposed structure, 2 runs (109 atoms): 682 to 956 s each on 16 vCPUs (AMD EPYC).", "a r²SCAN relaxation in VASP, with the guest's force constants (109 atoms): 1,995 s on 32 vCPUs (AMD EPYC).", "a r²SCAN search for a saddle in VASP, with the guest's force constants and a descent to its ends (109 atoms): 4,703 s on 32 vCPUs (AMD EPYC).", "PBEsol single points in VASP, with and without spin, 2 runs (109 atoms): 1,817 to 2,367 s each on 16 vCPUs (AMD EPYC)."]}